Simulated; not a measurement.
{"material": "Pn-3m SiC₂N₄(110) on F-43m ScPdSb(110)", "family": "junctions of semiconductors and insulators", "design": {"substrate": "ScPdSb", "film": "SiC2N4", "fit": 1}, "method": "One abrupt interface between two stoichiometric slabs in vacuum, at 0 K, with the film strained to the substrate. Indices are on the axes of each space group's standard setting. Each crystal was relaxed beforehand in r²SCAN+rVV10 in VASP. The learned potential PET-MAD ranked its faces and endings, and with D3 chose the arrangement, and but for magnetic metals and some other magnets set the film's thinning and inner displacements and each slab's far face, which DFT holds as they are. r²SCAN+rVV10 in our DFT code (PAW, 480 eV, dipole correction) relaxed up to 6 Å on each side of the interface, and the same atoms of each slab alone, for up to three pairs of endings. The values are those of the pair with the highest work of separation less the cost of its two cuts, which is the potential's less what the bare slabs gain in DFT. Band edges are those of the unstrained bulk crystals in HSE06, plus any spin–orbit shift from r²SCAN in VASP, lined up by the atoms' potentials in each slab's middle, and followed to the interface along any field there.", "check_against_measurements": {"summary": "The valence offsets were compared with published measurements on 103 pairs, whatever face was measured, and the conduction offsets on 40, many of them derived from measured gaps. They were 0.91 and 0.93 eV off (root mean square). Half of the valence offsets were within 0.38 eV, but 19 missed by over 1 eV, and the worst by 3.9 eV. Sorted afterwards, those with a face that is said to be made neutral by a partly filled plane, or with a warning of a field, did no better than predicting no change, and those with a gap of over 6 eV were about 1.2 eV off. The work and the dipole are unchecked. About a fifth of the library was added after this comparison: most of its magnets, ordered alloys and semimetals, every crystal of over 24 atoms, and those with Pr, Nd or a noble gas.", "properties": {"valence offset": {"bar": "missed, with a mean error in a change of 0.92 eV, against a bar of 0.35 and 1.76 for predicting no change", "least_change_taken_as_resolved": "0.95 eV"}, "conduction offset": {"bar": "missed, with a mean error in a change of 0.70 eV, against a bar of 0.35 and 1.42 for predicting no change", "least_change_taken_as_resolved": "0.95 eV"}}}, "known_limit": "Our DFT code often warns that a k-mesh, which is shifted off Γ, lacks the crystal's symmetry. For 107 bulk crystals with that warning, the HSE06 gaps were within 0.1 eV of VASP's. Its effect on the slabs is untested.", "warnings": ["Nothing tests how far the two crystals would react in time, or whether this interface could be grown. Other faces, endings or oxygen contents can give very different values."], "caution": "Some of these results are doubtful; see the notes after them.", "substrate": {"formula": "ScPdSb", "space_group": "F-43m", "lattice_lengths_A": [6.328, 6.328, 6.328], "face": "(110)", "cells_in_the_ending": 1, "outer_planes_before_relaxing": "ScPdSb, ScPdSb at 2.2 Å", "on_the_relaxed_bare_face": "each element's outermost atom lies at a depth of 0.0 Å for Sb, 0.3 Å for Sc and 0.3 Å for Pd", "hse06_gap_eV": 0.4, "r2scan_rvv10_gap_without_spin_orbit_coupling_eV": 0.33, "spin_orbit_coupling_included": true, "bare_ionisation_energy_eV": 3.99, "bare_electron_affinity_eV": 3.59}, "film": {"formula": "SiC2N4", "space_group": "Pn-3m", "lattice_lengths_A": [6.639, 6.639, 6.639], "face": "(110)", "cells_in_the_ending": 1, "outer_planes_before_relaxing": "N, C at 1.0 Å, N at 2.0 Å (the cut goes through a plane of N₂, and leaves it partly filled, with N)", "on_the_relaxed_bare_face": "each element's outermost atom lies at a depth of 0.0 Å for N, 0.1 Å for C and 0.9 Å for Si", "note": "The lattice lengths are the unstrained crystal's, and the bare levels the strained film's.", "hse06_gap_eV": 5.56, "r2scan_rvv10_gap_without_spin_orbit_coupling_eV": 4.79, "spin_orbit_coupling_included": false, "bare_ionisation_energy_eV": 7.18, "bare_electron_affinity_eV": 1.62}, "fit": "1 cell of SiC₂N₄(110) on 2 of ScPdSb(110), with [001] along [001], in 56.6 Å² and 116 atoms; the film is strained by −4.7% and −4.7% in the plane and +6.5% along its normal", "values": {"valence_offset_eV": -1.78, "conduction_offset_eV": 3.38, "work_of_separation_J_per_m2": 0.49, "shortest_distance_across_A": 2.23, "interface_dipole_eV": 1.41, "alignment": "straddling (type I), with the lower conduction edge in ScPdSb and the higher valence edge in ScPdSb"}, "standard_errors": {"valence_offset_eV": 0.19, "conduction_offset_eV": 0.19, "interface_dipole_eV": 0.19}, "definitions": {"valence_offset_eV": "The film's valence edge less the substrate's.", "conduction_offset_eV": "The film's conduction edge less the substrate's.", "work_of_separation_J_per_m2": "The energy to part the interface into two relaxed slabs, with the film still strained.", "shortest_distance_across_A": "The shortest distance between an atom of the substrate and one of the film.", "interface_dipole_eV": "How far joining raises the film's levels against the substrate's, from where a common vacuum level puts them.", "standard_errors": "Rough allowances for tied endings, a field in a slab, charge in r²SCAN's bands or a semimetal's gap on the k-mesh. They aren't statistical, and leave out the method's own error."}, "search": ["the learned potential PET-MAD, with D3's dispersion, relaxed 32 placings, and has a work of separation of 0.22 J/m² for this one", "ScPdSb ends, before relaxing and in one cell of its face, in ScPdSb, ScPdSb at 2.2 Å", "SiC₂N₄ ends, before relaxing and in one cell of its face, in N, C at 1.0 Å, N at 2.0 Å (the cut goes through a plane of N₂, and leaves it partly filled, with N)"], "other_endings": [], "bonding": "shortest distance across 2.23 Å (N–Sc, the film's atom first); contacts within 1.17 times their covalent radii and 0.7 Å of both atoms' shortest: N–Sc 3.5 per nm² at 2.23–2.35 Å, N–Pd 1.8 per nm² at 2.40 Å, C–Sc 1.8 per nm² at 2.65 Å, Si–Sc 1.8 per nm² at 2.89 Å", "structure": {"cell_A": [[0.0, 6.328, 0.0], [-8.949, 0.0, 0.0], [0.0, 0.0, 56.0]], "symbols": "Sc Pd Sb Sc Pd Sb Sc Pd Sb Sc Pd Sb Sc Pd Sb Sc Pd Sb Sc Pd Sb Sc Pd Sb Sc Pd Sb Sc Pd Sb Sc Pd Sb Sc Pd Sb Sc Pd Sb Sc Pd Sb Sc Pd Sb Sc Pd Sb Sc Pd Sb Sc Pd Sb Sc Pd Sb Sc Pd Sb N C N Si Si C C N N N N N N C C N N Si Si C C N N N N N N C C N N Si Si C C N N N N N N C C N N Si Si C C N N N N N C N", "substrate_atoms": 60, "positions_from_the_learned_potential_A": [[-2.23, 3.11, 7.13], [-4.47, 1.5, 7.11], [-2.23, 6.23, 6.85], [-4.47, 6.32, 9.21], [-2.24, 4.74, 9.27], [-4.47, 3.17, 9.23], [-2.24, 3.16, 11.47], [-4.47, 1.58, 11.47], [-2.24, 0.0, 11.47], [-4.47, 0.0, 13.71], [-2.24, 4.75, 13.71], [-4.47, 3.16, 13.71], [-2.24, 3.16, 15.95], [-4.47, 1.58, 15.95], [-2.24, 0.0, 15.95], [-4.47, 0.0, 18.19], [-2.24, 4.75, 18.19], [-4.47, 3.16, 18.19], [-2.24, 3.16, 20.42], [-4.47, 1.58, 20.42], [-2.24, 0.0, 20.42], [-4.49, 0.0, 22.65], [-2.24, 4.73, 22.62], [-4.49, 3.16, 22.65], [-2.24, 3.1, 24.85], [-4.47, 1.58, 24.89], [-2.24, 6.31, 24.81], [-4.26, 0.05, 27.12], [-2.25, 4.54, 26.88], [-4.54, 3.11, 27.29], [-6.71, 3.11, 7.13], [-8.94, 1.5, 7.11], [-6.7, 6.23, 6.85], [-8.95, 6.32, 9.21], [-6.71, 4.74, 9.27], [-8.95, 3.17, 9.23], [-6.71, 3.16, 11.47], [0.0, 1.58, 11.47], [-6.71, 0.0, 11.47], [-8.95, 0.0, 13.71], [-6.71, 4.75, 13.71], [0.0, 3.16, 13.71], [-6.71, 3.16, 15.95], [0.0, 1.58, 15.95], [-6.71, 0.0, 15.95], [0.0, 0.0, 18.19], [-6.71, 4.75, 18.19], [-8.95, 3.16, 18.19], [-6.71, 3.16, 20.42], [-8.95, 1.58, 20.42], [-6.71, 0.0, 20.42], [-8.94, 6.33, 22.64], [-6.71, 4.76, 22.68], [-8.94, 3.17, 22.64], [-6.71, 3.19, 24.96], [-0.01, 1.58, 24.87], [-6.71, 0.05, 24.94], [-0.2, 0.05, 27.08], [-6.72, 4.75, 27.01], [-8.9, 3.11, 27.27], [-6.06, 0.66, 49.15], [-6.49, 0.24, 48.12], [-6.95, 6.11, 47.04], [-6.9, 5.49, 45.56], [-2.35, 2.55, 44.33], [-4.42, 4.03, 45.18], [-8.93, 3.54, 44.83], [-3.24, 3.61, 45.21], [-5.5, 4.51, 45.2], [-0.72, 2.67, 44.31], [-8.17, 4.33, 45.23], [-3.09, 1.32, 43.52], [-7.01, 0.32, 44.32], [-2.77, 0.47, 42.7], [-6.93, 0.32, 43.12], [-2.49, 5.92, 41.94], [-6.83, 0.33, 41.92], [-2.44, 4.93, 40.58], [-6.88, 1.34, 40.57], [-0.19, 3.13, 40.58], [-4.66, 3.14, 40.54], [-8.22, 2.37, 40.61], [-1.11, 3.9, 40.56], [-5.5, 2.28, 40.53], [-3.83, 3.99, 40.58], [-6.87, 0.33, 39.22], [-2.52, 5.93, 39.22], [-6.91, 6.28, 38.08], [-2.44, 6.31, 38.08], [-6.96, 5.92, 36.94], [-2.35, 0.33, 36.92], [-6.92, 4.93, 35.57], [-2.41, 1.34, 35.57], [-4.66, 3.13, 35.58], [-0.19, 3.14, 35.54], [-3.74, 2.37, 35.6], [-5.58, 3.9, 35.56], [-1.02, 2.28, 35.53], [-8.3, 3.99, 35.58], [-2.52, 0.36, 34.18], [-6.86, 5.89, 34.14], [-1.97, 5.76, 33.67], [-6.73, 0.36, 33.29], [-1.44, 4.78, 33.15], [-6.72, 1.19, 32.36], [-1.21, 4.45, 31.53], [-5.61, 2.16, 31.64], [-7.36, 3.9, 31.15], [-3.04, 2.4, 31.3], [-6.15, 3.62, 31.06], [-8.5, 4.23, 31.2], [-4.05, 1.7, 31.46], [-2.0, 2.97, 31.16], [-1.81, 5.7, 30.57], [-2.04, 6.05, 29.43], [-2.26, 0.13, 28.3]], "relaxed_positions_A": [[-2.23, 3.11, 7.13], [-4.47, 1.5, 7.11], [-2.23, 6.23, 6.85], [-4.47, 6.32, 9.21], [-2.24, 4.74, 9.27], [-4.47, 3.17, 9.23], [-2.24, 3.16, 11.47], [-4.47, 1.58, 11.47], [-2.24, 0.0, 11.47], [-4.47, 0.0, 13.71], [-2.24, 4.75, 13.71], [-4.47, 3.16, 13.71], [-2.24, 3.16, 15.95], [-4.47, 1.58, 15.95], [-2.24, 0.0, 15.95], [-4.47, 0.0, 18.19], [-2.24, 4.75, 18.19], [-4.47, 3.16, 18.19], [-2.24, 3.16, 20.42], [-4.47, 1.58, 20.42], [-2.24, 0.0, 20.42], [-4.5, 0.02, 22.69], [-2.25, 4.76, 22.63], [-4.5, 3.18, 22.66], [-2.25, 3.15, 24.89], [-4.5, 1.63, 24.93], [-2.29, 6.36, 24.82], [-4.29, 0.24, 27.39], [-2.25, 4.67, 26.88], [-4.53, 3.34, 27.12], [-6.71, 3.11, 7.13], [-8.94, 1.5, 7.11], [-6.7, 6.23, 6.85], [-8.95, 6.32, 9.21], [-6.71, 4.74, 9.27], [-8.95, 3.17, 9.23], [-6.71, 3.16, 11.47], [0.0, 1.58, 11.47], [-6.71, 0.0, 11.47], [-8.95, 0.0, 13.71], [-6.71, 4.75, 13.71], [0.0, 3.16, 13.71], [-6.71, 3.16, 15.95], [0.0, 1.58, 15.95], [-6.71, 0.0, 15.95], [0.0, 0.0, 18.19], [-6.71, 4.75, 18.19], [-8.95, 3.16, 18.19], [-6.71, 3.16, 20.42], [-8.95, 1.58, 20.42], [-6.71, 0.0, 20.42], [-8.95, 6.34, 22.67], [-6.72, 4.78, 22.69], [-8.95, 3.18, 22.65], [-6.75, 3.23, 25.0], [-0.03, 1.59, 24.88], [-6.72, 0.08, 24.95], [-0.21, 0.14, 27.14], [-6.77, 4.86, 27.08], [-8.95, 3.24, 27.16], [-5.66, 0.87, 48.42], [-6.08, 0.45, 47.38], [-6.55, 6.31, 46.3], [-6.5, 5.69, 44.83], [-1.94, 2.75, 43.59], [-4.01, 4.24, 44.44], [-8.52, 3.74, 44.09], [-2.83, 3.81, 44.48], [-5.09, 4.71, 44.46], [-0.32, 2.87, 43.57], [-7.76, 4.53, 44.49], [-2.69, 1.52, 42.79], [-6.61, 0.52, 43.59], [-2.36, 0.67, 41.96], [-6.52, 0.53, 42.38], [-2.08, 6.13, 41.2], [-6.42, 0.53, 41.18], [-2.04, 5.13, 39.84], [-6.48, 1.55, 39.83], [0.22, 3.34, 39.84], [-4.26, 3.35, 39.81], [-7.81, 2.57, 39.87], [-0.7, 4.11, 39.83], [-5.09, 2.48, 39.8], [-3.42, 4.2, 39.84], [-6.46, 0.53, 38.49], [-2.11, 6.13, 38.48], [-6.5, 6.48, 37.35], [-2.03, 6.51, 37.34], [-6.55, 6.13, 36.2], [-1.95, 0.53, 36.18], [-6.51, 5.13, 34.84], [-2.0, 1.55, 34.83], [-4.26, 3.34, 34.84], [0.22, 3.35, 34.81], [-3.34, 2.57, 34.87], [-5.17, 4.11, 34.83], [-0.62, 2.48, 34.8], [-7.89, 4.2, 34.84], [-2.13, 0.53, 33.5], [-6.49, 6.13, 33.48], [-1.75, 5.78, 33.1], [-6.22, -0.12, 32.3], [-1.43, 4.69, 32.68], [-5.98, -0.04, 31.12], [-0.93, 4.2, 31.13], [-5.43, 1.09, 29.91], [-7.44, 3.01, 30.6], [-2.99, 2.4, 30.61], [-6.58, 2.38, 30.06], [-8.27, 3.72, 31.16], [-4.0, 1.76, 30.67], [-1.93, 3.0, 30.54], [-1.06, 5.66, 30.19], [-1.72, 6.1, 29.28], [-2.25, 0.28, 28.3]], "largest_force_eV_per_A": 0.047}, "notes_on_the_results": {"warnings": ["The slab of SiC₂N₄ carries a field, by which its levels are put 1.28 eV higher at the interface than in its middle. The values are less sure for that.", "Alone, the slab of SiC₂N₄ has states deep in its gap, as a face that isn't fully reconstructed does. Its bare levels, the dipole and the work may therefore be far from a real surface's, and so may the line-up where the crystals hardly bond.", "The joined cell has next to no gap in r²SCAN, so the offsets depend on how the states there are filled.", "The joined cell has rearranged, moving an atom of N in SiC₂N₄ by 2.2 Å, and another search could end elsewhere.", "Alone, the slab of SiC₂N₄ has rearranged, moving an atom of N by 3.5 Å. Its bare levels are that slab's, and the work is measured against it.", "In the joined cell, through much of the slab of SiC₂N₄, some distances between neighbours have changed by about 0.7 Å beyond any strain, so it may no longer have the structure that is named."]}, "run_times": ["structure search with the learned potential PET-MAD and D3 (116 atoms): 500 s on 16 vCPUs (Intel Xeon).", "r²SCAN+rVV10 potentials and edges of a bulk crystal in our DFT code, 2 runs (3 to 14 atoms): 5 to 10 s each on 16 vCPUs (AMD EPYC, Intel Xeon).", "HSE06 band edges of a bulk crystal in our DFT code, 2 runs (3 to 14 atoms): 7 to 9 s each on 16 vCPUs (AMD EPYC).", "r²SCAN+rVV10 relaxation of a slab in our DFT code, 3 runs (56 to 116 atoms): 96 to 954 s each on 16 vCPUs (Intel Xeon).", "r²SCAN+rVV10 single point of a slab in our DFT code, 3 runs (56 to 116 atoms): 70 to 215 s each on 16 vCPUs (Intel Xeon)."]}